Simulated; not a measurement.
{"series": "The wires of RhSi (B20) along [110]", "what_changes": "the diameter, and with it the cross-section's shape and any surplus element", "about": "These values are gathered from the members' own records, and the series may have further members that aren't given here. A pair of members is compared in the methods that have both. The methods disagree on it if two put it in opposite orders, each by more than any stated margin, and it's otherwise too close to tell if one is within that margin. Signs are counted likewise. A percentage is null where the mean size is within the margin. Agreement between methods doesn't show that they're right.", "quantities": [{"quantity": "the ballistic conductance per area along [110], in 1/(fΩ m²)", "methods_and_checks": [{"for": ["0.44 nm, of Rh4Si4", "0.59 nm, of Rh7Si7", "0.86 nm, of Rh15Si15", "1.07 nm, of Rh23Si23"], "about": "Plane-wave DFT in VASP, for perfect, free-standing cuts through the crystal, relaxed in r²SCAN in their shortest repeat, and scaled to each other method's lattice. PBEsol+SOC has spin–orbit coupling. Sizes are nominal. The ballistic conductance counts the open channels at 300 K, and isn't a resistivity. It hasn't been checked against measurements."}, {"for": ["1.16 nm, of Rh27Si27"], "about": "Plane-wave DFT in VASP, for perfect, free-standing cuts through the crystal, relaxed in r²SCAN in their shortest repeat, and scaled to each other method's lattice. Sizes are nominal. The ballistic conductance counts the open channels at 300 K, and isn't a resistivity. It hasn't been checked against measurements."}], "members": [{"member": "0.44 nm, of Rh4Si4", "note": "An atom moved by 1.2 Å from the ideal cut, so this has partly rebuilt itself, and may no longer have the named faces or the crystal's packing. It has moments in r²SCAN, unlike the bulk in these runs. r²SCAN tends to overestimate a metal's moments, so they may be too large or spurious. Only r²SCAN's values are of a state with spin, as the other methods' final runs have none, which is part of their spread. In r²SCAN two starts ended in different states of the spins, and this is the lowest that we found. ", "r²SCAN": 0.69, "PBEsol": 0.694, "RPBE": 0.684, "PBEsol+SOC": 0.769}, {"member": "0.59 nm, of Rh7Si7", "r²SCAN": 0.468, "PBEsol": 0.466, "RPBE": 0.454, "PBEsol+SOC": 0.461}, {"member": "0.86 nm, of Rh15Si15", "note": "It has moments in r²SCAN, unlike the bulk in these runs. r²SCAN tends to overestimate a metal's moments, so they may be too large or spurious. The methods differ by over half on the largest moment, which is part of their spread. In r²SCAN two starts ended in different states of the spins, and this is the lowest that we found.", "r²SCAN": 0.182, "PBEsol": 0.186, "RPBE": 0.185, "PBEsol+SOC": 0.197}, {"member": "1.07 nm, of Rh23Si23", "r²SCAN": 0.15, "PBEsol": 0.145, "RPBE": 0.139, "PBEsol+SOC": 0.146}, {"member": "1.16 nm, of Rh27Si27", "r²SCAN": 0.177, "PBEsol": 0.18, "RPBE": 0.179}], "agreement": {"margin": 0.003, "all methods": {"on_each_member's_sign": {"agree": 5, "disagree": 0}, "on_each_pair's_order": {"agree": 10, "disagree": 0}}, "PBEsol against r²SCAN": {"on_each_member's_sign": {"agree": 5, "disagree": 0}, "on_each_pair's_order": {"agree": 10, "disagree": 0}, "mean_difference": 0.0008, "mean_absolute_difference_as_percent_of_the_mean_size": 1.1, "mean_absolute_difference_in_changes_between_members_as_percent_of_their_mean_size": 1.8}, "RPBE against r²SCAN": {"on_each_member's_sign": {"agree": 5, "disagree": 0}, "on_each_pair's_order": {"agree": 10, "disagree": 0}, "mean_difference": -0.0052, "mean_absolute_difference_as_percent_of_the_mean_size": 2.2, "mean_absolute_difference_in_changes_between_members_as_percent_of_their_mean_size": 3.4}, "PBEsol+SOC against r²SCAN": {"on_each_member's_sign": {"agree": 4, "disagree": 0}, "on_each_pair's_order": {"agree": 6, "disagree": 0}, "mean_difference": 0.0208, "mean_absolute_difference_as_percent_of_the_mean_size": 7.0, "mean_absolute_difference_in_changes_between_members_as_percent_of_their_mean_size": 14.5}}}, {"quantity": "the excess energy over the bulk and any surplus element, for the nominal surface, in J/m²", "methods_and_checks": [{"for": ["0.44 nm, of Rh4Si4", "0.59 nm, of Rh7Si7", "0.86 nm, of Rh15Si15", "1.07 nm, of Rh23Si23"], "about": "Plane-wave DFT in VASP, for perfect, free-standing cuts through the crystal, relaxed in r²SCAN in their shortest repeat, and scaled to each other method's lattice. PBEsol+SOC has spin–orbit coupling. Sizes are nominal. The ballistic conductance counts the open channels at 300 K, and isn't a resistivity. It hasn't been checked against measurements."}, {"for": ["1.16 nm, of Rh27Si27"], "about": "Plane-wave DFT in VASP, for perfect, free-standing cuts through the crystal, relaxed in r²SCAN in their shortest repeat, and scaled to each other method's lattice. Sizes are nominal. The ballistic conductance counts the open channels at 300 K, and isn't a resistivity. It hasn't been checked against measurements."}], "members": [{"member": "0.44 nm, of Rh4Si4", "note": "An atom moved by 1.2 Å from the ideal cut, so this has partly rebuilt itself, and may no longer have the named faces or the crystal's packing. It has moments in r²SCAN, unlike the bulk in these runs. r²SCAN tends to overestimate a metal's moments, so they may be too large or spurious. Only r²SCAN's values are of a state with spin, as the other methods' final runs have none, which is part of their spread. In r²SCAN two starts ended in different states of the spins, and this is the lowest that we found. ", "r²SCAN": 2.02, "PBEsol": 2.25, "RPBE": 1.6}, {"member": "0.59 nm, of Rh7Si7", "r²SCAN": 2.11, "PBEsol": 2.33, "RPBE": 1.7}, {"member": "0.86 nm, of Rh15Si15", "note": "It has moments in r²SCAN, unlike the bulk in these runs. r²SCAN tends to overestimate a metal's moments, so they may be too large or spurious. The methods differ by over half on the largest moment, which is part of their spread. In r²SCAN two starts ended in different states of the spins, and this is the lowest that we found.", "r²SCAN": 2.04, "PBEsol": 2.24, "RPBE": 1.66}, {"member": "1.07 nm, of Rh23Si23", "r²SCAN": 1.93, "PBEsol": 2.13, "RPBE": 1.56}, {"member": "1.16 nm, of Rh27Si27", "r²SCAN": 2.01, "PBEsol": 2.22, "RPBE": 1.64}], "agreement": {"margin": 0.03, "all methods": {"on_each_member's_sign": {"agree": 5, "disagree": 0}, "on_each_pair's_order": {"agree": 7, "disagree": 0, "too_close_to_tell": 3}}, "PBEsol against r²SCAN": {"on_each_member's_sign": {"agree": 5, "disagree": 0}, "on_each_pair's_order": {"agree": 7, "disagree": 0, "too_close_to_tell": 3}, "mean_difference": 0.212, "mean_absolute_difference_as_percent_of_the_mean_size": 10.5, "mean_absolute_difference_in_changes_between_members_as_percent_of_their_mean_size": 20.5}, "RPBE against r²SCAN": {"on_each_member's_sign": {"agree": 5, "disagree": 0}, "on_each_pair's_order": {"agree": 7, "disagree": 0, "too_close_to_tell": 3}, "mean_difference": -0.39, "mean_absolute_difference_as_percent_of_the_mean_size": 19.3, "mean_absolute_difference_in_changes_between_members_as_percent_of_their_mean_size": 35.9}}}]}